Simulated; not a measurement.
{"formula": "Cs3Ag2O4", "space_group": "Cmcm", "property": "effective masses", "method": {"name": "r²SCAN without spin–orbit coupling or phonons, as the bare bands' conductivity masses, averaged over each edge's carriers at 300 K", "program": "The DFT code and BoltzTraP2 26.3.1"}, "notes": ["A carrier's mass is the harmonic mean over directions.", "The distance to the next band is the least at one k-point, among the states within 0.1 eV of the edge.", "The moments are held in their order, which a real crystal may have lost at 300 K. Another order, even of nearly the same energy, can halve or double a heavy mass.", "Values are capped at 50 mₑ. A heavier mass is only rough, and the interpolation's noise can make it far too light.", "Coordinates of k are in the reciprocal axes of the conventional cell.", "The remaining notes are on the crystal's structure and ground state.", "r²SCAN can choose the wrong magnetic order, or give one to a crystal that really has none."], "caution": "Some of these results are doubtful; see the notes after them.", "structure": {"cell": {"a": 6.588, "b": 10.344, "c": 12.054}, "sites": [["Cs", "4c", 0, 0.3052, 0.25], ["Cs", "8f", 0, 0.3451, 0.5742], ["Ag", "4a", 0, 0, 0], ["Ag", "4c", 0, 0.9397, 0.25], ["O", "16h", 0.2063, 0.0638, 0.6102]], "relaxed_in": "r²SCAN", "starting_structure": "a guess, made by putting other elements into another crystal's structure, and relaxing or resizing it with learned potentials"}, "values": {"electron_mass_mₑ": 23, "electron_masses_by_direction_mₑ": {"along c": 13, "along a": 22, "along b": "over 50"}, "electron_density_of_states_mass_mₑ": 14, "effective_density_of_conduction_states_at_300_K_per_cm3": 1.4e+21, "conduction_bottom_at": "near k = (0.58, 0.04, 0.5)", "distance_to_the_next_conduction_band_of_its_spin_eV": 0.1, "hole_mass_mₑ": 13, "hole_masses_by_direction_mₑ": {"along c": 4.8, "along a": 46, "along b": "over 50"}, "hole_density_of_states_mass_mₑ": 9.9, "effective_density_of_valence_states_at_300_K_per_cm3": 7.8e+20, "valence_top_at": "zone-boundary point k = (0, 1, 0.5)", "distance_to_the_next_valence_band_of_its_spin_eV": 0.69}, "ground_state": {"method": "r²SCAN", "program": "dft", "energy_above_hull_meV_per_atom": 0, "magnetic_order": "antiferromagnetic"}, "notes_on_the_results": {"notes": ["Electrons, whose edge lies at a point near k = (0.58, 0.04, 0.5): 12.7 mₑ along c, 21.9 along a and 160 along b, with a harmonic mean of 22.9. Their density-of-states mass, with all bands and valleys, is 14.4 mₑ. At the edge's own wavevector, the next band of its spin lies 0.33 eV higher. Among the states within 0.1 eV of the edge, that vertical distance falls to about 0.10 eV.", "Holes, whose edge lies at the zone-boundary point k = (0, 1, 0.5): 4.77 mₑ along c, 46.2 along a and 130 along b, with a harmonic mean of 12.6. Their density-of-states mass, with all bands and valleys, is 9.92 mₑ. At the edge's own wavevector, the next band of its spin lies 1.11 eV lower. Among the states within 0.1 eV of the edge, that vertical distance falls to about 0.69 eV.", "The gap of these bands, 0.84 eV, is well under HSE06's, 2.05, so their edges may be other states than the real ones, or have other shapes.", "The remaining notes are on the crystal's structure and ground state.", "Without a U, the gap in r²SCAN of a compound with moments on an open d shell can be several times too narrow."], "on_the_method": {"known_error": "We have no test on magnets or on bands as narrow as its electrons' and holes', whose masses depend strongly on the functional, and whose real carriers often hop as small polarons."}}, "run_times": {"this_property": ["r²SCAN single point with band energies, 6 runs (18 atoms, 108 k-points, spin-polarised): from 24 s (bands at 25 k-points) to 2.9 min (bands at 320 k-points) on 16 vCPUs, summing to 7.3 min.", "BoltzTraP2, band interpolation and Boltzmann transport (18 atoms, 8 bands, 210 irreducible k-points): 5 s on 4 vCPUs (AMD EPYC).", "Together these used 2.0 vCPU-hours."]}}